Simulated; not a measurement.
{"formula": "Rb2LiCmCl6", "space_group": "Fm-3m", "property": "effective masses", "method": {"name": "r²SCAN+rVV10 without spin–orbit coupling or phonons, as the bare bands' conductivity masses, averaged over each edge's carriers at 300 K", "program": "The DFT code and BoltzTraP2 26.3.1", "known_error": "We have no test on magnets or on bands as narrow as its electrons', whose masses depend strongly on the functional, and whose real carriers often hop as small polarons."}, "notes": ["The distance to the next band is the least at one k-point, among the states within 0.1 eV of the edge.", "A density-of-states mass is that of one band with both spins which would hold as many carriers.", "The moments are held in their order, which a real crystal may have lost at 300 K. Another order, even of nearly the same energy, can halve or double a heavy mass.", "Values are capped at 50 mₑ. A heavier mass is only rough, and the interpolation's noise can make it far too light.", "In reality an actinide's 5f bands are much changed by spin–orbit coupling and by correlation, which are left out, so the figures for any edge that is made of them are only a rough guide.", "Coordinates of k are in the reciprocal axes of the conventional cell.", "The remaining notes are on the crystal's structure and ground state.", "Nearly all the compounds of Cm from which the hull is built are copies of like elements' compounds, so a missing competing phase is likelier than usual.", "The gap of a halide in r²SCAN+rVV10 is typically 25 to 35% too narrow, by our tests.", "With spin–orbit coupling a gap in r²SCAN+rVV10 is usually too narrow, so it needn't be nearer the real one than the gap without.", "r²SCAN+rVV10 can choose the wrong magnetic order, or give one to a crystal that really has none."], "caution": "Some of these results are doubtful; see the notes after them.", "values": {"electron_mass_mₑ": "over 50", "electron_density_of_states_mass_mₑ": 17, "effective_density_of_conduction_states_at_300_K_per_cm3": 1.8e+21, "conduction_bottom_at": "Γ", "distance_to_the_next_conduction_band_of_its_spin_eV": 0.15, "distance_to_the_conduction_bottom_of_the_other_spin_eV": 1.05, "hole_mass_mₑ": 2.6, "hole_density_of_states_mass_mₑ": 9.6, "effective_density_of_valence_states_at_300_K_per_cm3": 7.5e+20, "valence_top_at": "near k = (0.33, 0.33, 0)", "distance_to_the_next_valence_band_of_its_spin_eV": 0.0, "distance_to_the_valence_top_of_the_other_spin_eV": 0.47}, "structure": {"cell": {"a": 10.364}, "sites": [["Rb", "8c", 0.25, 0.25, 0.25], ["Li", "4a", 0, 0, 0], ["Cm", "4b", 0.5, 0.5, 0.5], ["Cl", "24e", 0.2423, 0, 0]], "relaxed_in": "r²SCAN+rVV10", "starting_structure": "a guess, made by putting other elements into another crystal's structure, with its cell estimated from like compounds, by learned potentials and a fit to DFT's volumes"}, "ground_state": {"method": "r²SCAN+rVV10", "program": "dft", "energy_above_hull_meV_per_atom": 33, "magnetic_order": "ferromagnetic", "kind_of_order_is_decided_in_this_method": false}, "notes_on_the_results": {"notes": ["Electrons, whose edge lies at Γ: 430 mₑ in all directions. Their density-of-states mass, that of one band with both spins which would hold as many carriers as all their valleys do, is 17.4 mₑ. At the edge's own wavevector, the next band of its spin lies 0.20 eV higher. Among the states within 0.1 eV of the edge, that vertical distance falls to about 0.15 eV. The other spin's edge lies about 1.05 eV higher.", "HSE06 puts the conduction bottom in the other spin, so the electrons' masses may differ from these.", "The remaining notes are on the crystal's structure and ground state.", "The magnetic order is undecided, since the lowest states are too close to rank with confidence. The spins lie 7.3 Å or more apart and hardly couple, so they would be paramagnetic at all but the lowest temperatures."]}, "run_times": {"this_property": ["r²SCAN+rVV10 single point with band energies, 6 runs (10 atoms, 6×6×6 k-mesh, spin-polarised): from 9 s (bands at 16 k-points) to 66 s (bands at 320 k-points) on 16 vCPUs, summing to 2.8 min.", "r²SCAN+rVV10 single point with band energies (10 atoms, 6×6×6 k-mesh, bands at 1 k-point, spin-polarised): 68 s on 4 vCPUs (Intel Xeon).", "BoltzTraP2, band interpolation and Boltzmann transport (10 atoms, 16 bands, 302 irreducible k-points): 16 s on 4 vCPUs (AMD EPYC).", "Together these used 50 vCPU-minutes."]}}